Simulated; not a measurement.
{"series": "In clusters on bare GaN(10-10)", "what_changes": "the number of atoms", "about": "These values are gathered from the members' own records, and the series may have further members that aren't given here. A pair of members is compared in the methods that have both. The methods disagree on it if two put it in opposite orders, each by more than any stated margin, and it's otherwise too close to tell if one is within that margin. Signs are counted likewise. A percentage is null where the mean size is within the margin. Agreement between methods doesn't show that they're right.", "quantities": [{"quantity": "binding of the last atom, against a lone adatom, in eV", "methods_and_checks": ["Slab DFT in our DFT code, on the lowest flat and heaped clusters that a search with learned potentials and DFT found. Each semilocal method relaxed those, and any hybrid's or VASP's values are single points. A positive binding is a gain. One that breaks or much stretches a bond of the slab counts as reacted, and is used only where no other was found, or where most clusters react. A cluster is heaped if an atom sits on top of others, or stands over 1.2 Å above one and clearly further from the slab, so an upright one counts. Any other is called flat, and can be tilted, puckered or even three-dimensional. Either may be a saddle. This method missed our own marks against measurements. In r²SCAN+rVV10, dimers' binding on metals had a median error of 47% (0.09 eV; always guessing the measured median gives 34%), too strong in 6 of 14, with the right sign in 10 of 11 changes over 0.1 eV. Lone atoms' binding, nearly all on metals, had a median error of 26% (0.53 eV; always guessing the measured median gives 15%), too strong in 21 of 26, with the right sign in 48 of 62 changes over 0.1 eV. Whether the flat cluster of six is the lower gave the observed wetting in 50 of 59 pairs, and wrongly said 'wets' in 9 and 'does not wet' in 0, while guessing that metals alone are wetted gets 50. No nitride, silica or passivated face was among these. The search can miss a form's lowest cluster, and the slab, its mesh or a sheet's cell can be too small. A search of twice the effort from another seed, on 25 random pairs whose surface mostly stays intact, ended over 0.1 eV lower for 8 of 129 structures and as much higher for 1 (by at most 1.2 eV, or 11% of that one's binding against free atoms). It found 6 forms that the first hadn't, and missed 3. With a denser mesh (and a metal one layer thicker) or a wider sheet, the binding per atom of 12 clusters of four against free atoms moved by at most 0.09 eV (2%). Heaped less flat moved by at most 0.11 eV (10% of its mean size), but for one case whose new search missed the lowest heap, by 2.0 eV."], "members": [{"member": "2 atoms", "note": "Its own record lists doubts.", "r²SCAN+rVV10": 0.16, "PBEsol": 0.4, "rev-vdW-DF2": 0.15, "HSE06+D3(BJ)": 0.15}, {"member": "3 atoms", "note": "Its own record lists doubts.", "r²SCAN+rVV10": 0.58, "PBEsol": 0.59, "rev-vdW-DF2": 0.52}, {"member": "4 atoms", "note": "Its own record lists doubts.", "r²SCAN+rVV10": 0.69, "PBEsol": 0.86, "rev-vdW-DF2": 0.57}], "agreement": {"margin": 0.05, "all methods": {"on_each_member's_sign": {"agree": 3, "disagree": 0}, "on_each_pair's_order": {"agree": 2, "disagree": 0, "too_close_to_tell": 1}}, "PBEsol against r²SCAN+rVV10": {"on_each_member's_sign": {"agree": 3, "disagree": 0}, "on_each_pair's_order": {"agree": 3, "disagree": 0}, "mean_difference": 0.14, "mean_absolute_difference_as_percent_of_the_mean_size": 29.4, "mean_absolute_difference_in_changes_between_members_as_percent_of_their_mean_size": 43.4}, "rev-vdW-DF2 against r²SCAN+rVV10": {"on_each_member's_sign": {"agree": 3, "disagree": 0}, "on_each_pair's_order": {"agree": 2, "disagree": 0, "too_close_to_tell": 1}, "mean_difference": -0.0633, "mean_absolute_difference_as_percent_of_the_mean_size": 13.3, "mean_absolute_difference_in_changes_between_members_as_percent_of_their_mean_size": 20.8}}}, {"quantity": "heaped less flat, for the whole cluster (positive if flat is lower), in eV", "methods_and_checks": ["Slab DFT in our DFT code, on the lowest flat and heaped clusters that a search with learned potentials and DFT found. Each semilocal method relaxed those, and any hybrid's or VASP's values are single points. A positive binding is a gain. One that breaks or much stretches a bond of the slab counts as reacted, and is used only where no other was found, or where most clusters react. A cluster is heaped if an atom sits on top of others, or stands over 1.2 Å above one and clearly further from the slab, so an upright one counts. Any other is called flat, and can be tilted, puckered or even three-dimensional. Either may be a saddle. This method missed our own marks against measurements. In r²SCAN+rVV10, dimers' binding on metals had a median error of 47% (0.09 eV; always guessing the measured median gives 34%), too strong in 6 of 14, with the right sign in 10 of 11 changes over 0.1 eV. Lone atoms' binding, nearly all on metals, had a median error of 26% (0.53 eV; always guessing the measured median gives 15%), too strong in 21 of 26, with the right sign in 48 of 62 changes over 0.1 eV. Whether the flat cluster of six is the lower gave the observed wetting in 50 of 59 pairs, and wrongly said 'wets' in 9 and 'does not wet' in 0, while guessing that metals alone are wetted gets 50. No nitride, silica or passivated face was among these. The search can miss a form's lowest cluster, and the slab, its mesh or a sheet's cell can be too small. A search of twice the effort from another seed, on 25 random pairs whose surface mostly stays intact, ended over 0.1 eV lower for 8 of 129 structures and as much higher for 1 (by at most 1.2 eV, or 11% of that one's binding against free atoms). It found 6 forms that the first hadn't, and missed 3. With a denser mesh (and a metal one layer thicker) or a wider sheet, the binding per atom of 12 clusters of four against free atoms moved by at most 0.09 eV (2%). Heaped less flat moved by at most 0.11 eV (10% of its mean size), but for one case whose new search missed the lowest heap, by 2.0 eV."], "members": [{"member": "3 atoms", "note": "Its own record lists doubts.", "r²SCAN+rVV10": 1.13, "PBEsol": 0.97, "rev-vdW-DF2": 1.05}, {"member": "4 atoms", "note": "Its own record lists doubts.", "r²SCAN+rVV10": 1.17, "PBEsol": 1.03, "rev-vdW-DF2": 1.03, "HSE06+D3(BJ)": 1.18}], "agreement": {"margin": 0.05, "all methods": {"on_each_member's_sign": {"agree": 2, "disagree": 0}, "on_each_pair's_order": {"agree": 0, "disagree": 0, "too_close_to_tell": 1}}, "PBEsol against r²SCAN+rVV10": {"on_each_member's_sign": {"agree": 2, "disagree": 0}, "on_each_pair's_order": {"agree": 0, "disagree": 0, "too_close_to_tell": 1}, "mean_difference": -0.15, "mean_absolute_difference_as_percent_of_the_mean_size": 13.0, "mean_absolute_difference_in_changes_between_members_as_percent_of_their_mean_size": null}, "rev-vdW-DF2 against r²SCAN+rVV10": {"on_each_member's_sign": {"agree": 2, "disagree": 0}, "on_each_pair's_order": {"agree": 0, "disagree": 0, "too_close_to_tell": 1}, "mean_difference": -0.11, "mean_absolute_difference_as_percent_of_the_mean_size": 9.6, "mean_absolute_difference_in_changes_between_members_as_percent_of_their_mean_size": null}}}]}